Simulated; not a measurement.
{"formula": "Zr4Rh12P", "space_group": "Im-3m", "property": "Bader charges", "method": {"name": "r²SCAN, with Bader's analysis of the density", "program": "our DFT code", "known_error": "In our tests on over 100 crystals, our DFT code's and VASP's mean charges of an element differed by 0.01 e in the median, and by about 0.3 e at most, in perchlorates, where our DFT code's match a calculation with all the electrons."}, "notes": ["Sites are numbered by element in the order of the structure's list, and are given only where an element's atoms differ by 0.05 e or more.", "A Bader charge is not an oxidation state: in a salt it's usually smaller, and in an alloy it also counts how the atoms share the space.", "Our own script averages the atoms' charges, and gives any maximum of the density on a bond between two like atoms of a non-metal or metalloid to those atoms.", "Electrons between the atoms, as in an electride, count as an atom's unless the density has a maximum there."], "structure": {"cell": {"a": 8.028}, "sites": [["Zr", "8c", 0.25, 0.25, 0.25], ["Rh", "12d", 0.25, 0, 0.5], ["Rh", "12e", 0.2725, 0, 0], ["P", "2a", 0, 0, 0]], "relaxed_in": "r²SCAN", "starting_structure": "a guess, made by putting other elements into another crystal's structure, and relaxing or resizing it with learned potentials"}, "values": {"mean_charges_e": {"Zr": 1.78, "Rh": -0.62, "P": 0.28}, "charges_of_unlike_sites_e": {"Rh1": -0.59, "Rh2": -0.64}, "mean_basin_volumes_Å3": {"Zr": 12.4, "Rh": 16.6, "P": 9.8}}, "ground_state": {"method": "r²SCAN", "program": "our DFT code", "energy_above_hull_meV_per_atom": 0, "magnetic_order": "none"}, "run_times": {"this_property": ["Our DFT code, r²SCAN single point with Bader charges (17 atoms, 10×10×10 k-mesh): 32 s on 16 vCPUs (Intel Xeon)."]}}